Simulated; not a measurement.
{"formula": "Zn3PAt3", "space_group": "Pm", "property": "band gap", "method": {"name": "HSE06, without phonons or spin–orbit coupling, but for the values that name the coupling", "program": "dft", "known_error": "We have no test against measurement on compounds of Po or At, and in our tests on 56 of Tl, Pb or Bi, HSE06 without spin–orbit coupling missed the measured gap by 0.5 eV on average, and was usually too wide."}, "notes": ["The change that spin–orbit coupling makes to the gap is from HSE06 made self-consistent with it.", "In our tests on 16 gaps under 4 eV, HSE06 with the coupling was 0.2 eV narrower than measured on average, and it can be 1 eV narrower in an ionic crystal.", "The remaining notes are on the crystal's structure and ground state.", "Nearly all the compounds of At from which the hull is built are copies of like elements' compounds, so a missing competing phase is likelier than usual.", "Spin–orbit coupling, left out unless a result names it, is strong in At. In our r²SCAN tests it raised four astatides' formation energies by 0.2 eV per At atom, lowered KAtF₄'s by as much, and narrowed the astatides' gaps by up to 0.9 eV."], "values": {"band_gap_eV": 2.11, "gap_type": "direct", "valence_top_at": "Γ", "conduction_bottom_at": "Γ", "least_direct_gap_eV": 2.11, "band_gap_with_spin_orbit_eV": 1.3, "least_direct_gap_with_spin_orbit_eV": 1.3}, "structure": {"cell": {"a": 7.001, "b": 4.17, "c": 7.437, "beta": 90.14}, "sites": [["Zn", "1a", 0, 0, 0], ["Zn", "1a", 0.4478, 0, 0.7413], ["Zn", "1b", 0.0283, 0.5, 0.6092], ["P", "1a", 0.1205, 0, 0.7136], ["At", "1a", 0.62, 0, 0.0656], ["At", "1b", 0.1342, 0.5, 0.221], ["At", "1b", 0.6224, 0.5, 0.547]], "relaxed_in": "r²SCAN+rVV10", "starting_structure": "a guess, made by putting other elements into another crystal's structure, with its cell estimated from like compounds, by learned potentials and a fit to DFT's volumes"}, "ground_state": {"method": "r²SCAN+rVV10", "program": "dft", "energy_above_hull_meV_per_atom": 4, "band_gap_eV": 1.67, "band_gap_with_spin_orbit_eV": 0.96, "magnetic_order": "none"}, "run_times": {"this_property": ["HSE06 single point with band energies (7 atoms, 48 k-points, bands at 2 k-points): 37 s on 16 vCPUs (Intel Xeon).", "HSE06 single point (7 atoms, 18 k-points): 19 s on 16 vCPUs (Intel Xeon).", "HSE06+SOC single point (7 atoms, 18 k-points): 4.6 min on 16 vCPUs (Intel Xeon).", "Together these used 89 vCPU-minutes."]}}